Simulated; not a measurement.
{"property": "how strain changes a point defect's energies", "host": "4H-SiC", "formula": "SiC", "defect": "C on a site of Si paired with P on a site of Si", "symbol": "C_Si–P_Si", "method": "Plane-wave PAW DFT, in a supercell of 160 sites with one k-point away from Γ, Gaussian smearing of 0.01 eV and no symmetry, at 0 K and without vibrations, dispersion or spin–orbit coupling. Each charge starts from its own lowest site, structure and spin, which a search of many sites, rebonded shapes and random moves had found in r²SCAN and HSE06, without strain and with an older build. HSE06 relaxed the atoms to 0.005 eV/Å without strain, and to 0.01 at each strain of the series. DD-r²SCAN and r²SCAN each moved the atoms again, without strain. Each method has its own lattice and elastic constants, and its cutoff's middle is 390 eV in HSE06, 450 eV in DD-r²SCAN and 450 eV in r²SCAN. DD-r²SCAN is a dielectric-dependent global hybrid on r²SCAN, whose 15.1% of exact exchange is the inverse of r²SCAN's optical permittivity. G₀W₀ gives only the slope of the host's gap, on r²SCAN's orbitals and lattice and among 6×6×2 k-points. Each relaxed cell was searched for lower electronic states. A strained one starts from the unstrained structure and magnetic order, so another form may come lower under strain. Dipoles come from the stress less the perfect supercell's, averaged over the defect's own symmetry. Charged formation energies have Kumagai and Oba's correction, with r²SCAN's static permittivity and its slope in the strain. Their dipoles take the band edge's own slope, in place of the program's estimated offset.", "known_error": "Against measurements, and as a share of their mean size, HSE06 missed the volumes of 12 dopants in Si, Ge, GaAs and diamond by 20% on average, the pressure shifts of 16 levels in Si, Ge, GaAs and InP by 19%, and the traceless dipoles of 6 defects in Si and diamond by 26%, with every clear sign right. Most of those levels' shifts are largely the band's own. No other host was checked, and so no oxide or nitride.", "definitions": "Strain and stress are positive in tension. The conventional cell's a lies along x and its b in the plane of x and y, and tensors are listed as xx, yy, zz, yz, xz and xy. The elastic dipole is minus the formation energy's slope in the strain, with the atoms' chemical potentials fixed. The relaxation volume is that energy's slope in the pressure, where 1 Å³ is 6.24 meV/GPa. It's the crystal's change of volume at a fixed number of sites. An atom's listed neighbours are only its nearest, and may leave out bonds that are over about a tenth longer. A charged defect's values depend on where its electrons go, and have the Fermi level tied to the valence band's top unless they name the conduction band. Where a strain splits either edge, dipoles and slopes take its mean, while the series takes the highest valence state and the lowest conduction one. Under biaxial strain the crystal is a film on the named plane with a free face, and under uniaxial stress a bar along the named direction with free sides, both by linear elasticity. Slopes are for the printed orientation under each equivalent plane or direction. The series takes at each sign the one that lowers the energy most, as if the defect could turn. Each charge is oriented and turned by itself, so the difference of two charges' printed slopes needn't be a level's. The values hold only for the printed form and its copies under the host's symmetry. Any form on an unlike site or along an unlike bond (basal instead of along c, or the reverse) wasn't strained, though it can lie close in energy and have slopes of the other sign.", "notes": [], "host_crystal": {"space_group": "P6_3mc", "a_b_c_Å": {"HSE06": [3.073, 3.073, 10.056], "DD-r²SCAN": [3.069, 3.069, 10.048], "r²SCAN": [3.078, 3.078, 10.077]}, "volume_per_atom_Å3": {"HSE06": 10.28, "DD-r²SCAN": 10.25, "r²SCAN": 10.33}, "bulk_modulus_GPa": {"HSE06": 233, "DD-r²SCAN": 235, "r²SCAN": 227}, "elastic_constants_in_HSE06_GPa": {"C11": 528, "C12": 115, "C13": 58, "C33": 577, "C44": 171, "C66": 207}, "band_gap_eV": {"HSE06": 3.15, "DD-r²SCAN": 3.51, "r²SCAN": 2.61}, "gap_under_pressure_meV_per_GPa": {"HSE06": 2.4, "DD-r²SCAN": 3.0, "r²SCAN": 2.2, "G₀W₀": 4.4}, "dipole_to_add_per_unit_charge_for_the_conduction_band_in_HSE06_eV": [-2.6, -2.6, 6.7, 0.0, 0.0, 0.0]}, "states": [{"charge": 1, "net_spin_μB": 0, "structure_in_HSE06": {"point_group_within_0.1_Å": "1", "in_words": "One P has 4 C at 1.80 to 1.87 Å, and lies on a site of Si, which in the perfect crystal has 4 neighbours at a mean 1.88 Å. One C has 4 C at 1.65 to 1.70 Å, and lies on a site of Si, which in the perfect crystal has 4 neighbours at a mean 1.88 Å.", "nearest_atoms_Å": ["C 0.75 1.30 0.00", "P -0.75 -1.30 0.00", "C -0.58 2.09 -0.56", "C 0.77 1.30 1.65", "C 2.12 2.07 -0.57", "C 0.73 -0.30 -0.55", "C -2.25 -0.50 -0.61", "C -0.77 -1.35 1.81", "C -0.74 -3.03 -0.62"]}, "Bader_charges_and_volumes_in_HSE06": "P +2.38 e and 6.9 Å³; C +0.10 e and 7.0 Å³; the perfect host's C -2.86 e and 16.3 Å³; the perfect host's Si +2.86 e and 4.3 Å³", "elastic_dipole_eV": {"HSE06": [-16.9, -17.4, -20.8, 0.1, -0.2, -0.8], "DD-r²SCAN": [-16.6, -17.0, -20.5, 0.1, -0.2, -0.8], "r²SCAN": [-15.7, -16.0, -19.7, 0.1, -0.2, -0.7]}, "relaxation_volume_Å3": {"HSE06": -12.7, "DD-r²SCAN": -12.3, "r²SCAN": -12.1}, "relaxation_volume_with_the_Fermi_level_at_the_conduction_band_Å3": {"HSE06": -12.3, "DD-r²SCAN": -11.8, "r²SCAN": -11.8}, "slopes_of_the_formation_energy": {"meV_per_%_of_biaxial_strain": {"(0 0 1)": {"HSE06": 301, "DD-r²SCAN": 298, "r²SCAN": 282}}, "meV_per_%_of_strain_under_uniaxial_stress": {"[1 0 0]": {"HSE06": 116, "DD-r²SCAN": 116, "r²SCAN": 111}, "[1 1 0]": {"HSE06": 129, "DD-r²SCAN": 128, "r²SCAN": 121}, "[0 1 0]": {"HSE06": 113, "DD-r²SCAN": 113, "r²SCAN": 107}}}}, {"charge": -1, "net_spin_μB": 0, "structure_in_HSE06": {"point_group_within_0.1_Å": "1", "in_words": "One P has 4 C at 1.70 to 1.83 Å, and lies on a site of Si, which in the perfect crystal has 4 neighbours at a mean 1.88 Å. One C has 3 C at 1.59 to 1.60 Å, and lies 0.80 Å from a site of Si, which in the perfect crystal has 4 neighbours at a mean 1.88 Å.", "nearest_atoms_Å": ["C 0.75 1.72 0.15", "P -0.75 -1.72 -0.15", "C 2.12 1.84 -0.65", "C 0.75 1.05 1.60", "C -0.62 1.84 -0.65", "C 0.68 -1.06 -0.79", "C -0.83 -3.46 -0.71", "C -2.26 -0.86 -0.72", "C -0.79 -1.70 1.68"]}, "Bader_charges_and_volumes_in_HSE06": "P +2.69 e and 5.9 Å³; C -0.29 e and 8.3 Å³", "elastic_dipole_eV": {"HSE06": [-18.2, 1.6, -13.7, 5.0, 0.5, 1.3], "DD-r²SCAN": [-18.1, 2.0, -13.4, 5.1, 0.5, 1.4], "r²SCAN": [-17.8, 2.1, -12.9, 5.0, 0.5, 1.2]}, "relaxation_volume_Å3": {"HSE06": -7.0, "DD-r²SCAN": -6.7, "r²SCAN": -6.7}, "relaxation_volume_with_the_Fermi_level_at_the_conduction_band_Å3": {"HSE06": -7.4, "DD-r²SCAN": -7.2, "r²SCAN": -7.1}, "slopes_of_the_formation_energy": {"meV_per_%_of_biaxial_strain": {"(0 0 1)": {"HSE06": 139, "DD-r²SCAN": 137, "r²SCAN": 133}}, "meV_per_%_of_strain_under_uniaxial_stress": {"[1 0 0]": {"HSE06": 175, "DD-r²SCAN": 176, "r²SCAN": 173}, "[1 1 0]": {"HSE06": -19, "DD-r²SCAN": -20, "r²SCAN": -19}, "[0 1 0]": {"HSE06": 9, "DD-r²SCAN": 9, "r²SCAN": 6}}}}], "levels": [{"transition": "(+1/-1)", "above_the_valence_band_eV": {"HSE06": 2.97, "DD-r²SCAN": 3.08, "r²SCAN": 2.5}, "growth_of_its_distance_from_the_valence_band_meV_per_GPa": {"HSE06": 18, "DD-r²SCAN": 17, "r²SCAN": 17}, "growth_of_its_distance_from_the_conduction_band_meV_per_GPa": {"HSE06": -15, "DD-r²SCAN": -14, "r²SCAN": -15}}], "agreement_of_the_methods": "Each of the defect's volumes and slopes has 3 methods. Of the 14 that aren't close to zero, they agree on every sign, and their range is a median 5% of the largest size. They agree on the order of the charges' volumes.", "series_in_HSE06": {"hydrostatic_pressure": {"volume_change_%": [-1.5, 0.0, 1.5], "pressure_GPa": [3.6, 0.0, -3.38], "band_gap_eV": [3.154, 3.146, 3.137], "charge_+1": {"change_in_formation_energy_meV": [-279, 0, 270], "the_same_at_the_conduction_band_meV": [-271, 0, 261], "mean_distance_from_P_to_its_4_nearest_C_Å": [1.82, 1.829, 1.838], "mean_distance_from_C_to_its_4_nearest_C_Å": [1.656, 1.666, 1.675]}, "charge_-1": {"change_in_formation_energy_meV": [-157, 0, 148], "mean_distance_from_P_to_its_4_nearest_C_Å": [1.79, 1.798, 1.806], "mean_distance_from_C_to_its_3_nearest_C_Å": [1.587, 1.595, 1.603]}, "(+1/-1)_above_the_valence_band_eV": [3.028, 2.967, 2.906]}, "biaxial_strain_on_(0 0 1)": {"strain_%": [-2.0, -1.0, 0.0, 1.0, 2.0], "stress_GPa": [-13.71, -6.58, 0.0, 6.06, 11.62], "volume_change_per_unit_strain": 1.8, "band_gap_eV": [2.986, 3.073, 3.146, 3.145, 3.042], "rise_of_the_valence_top_beyond_its_mean_slope_meV": [14, 3, 0, 62, 158], "charge_+1": {"change_in_formation_energy_meV": [-623, -306, 0, 353, 721], "the_same_at_the_conduction_band_meV": [-783, -379, 0, 352, 617], "mean_distance_from_P_to_its_4_nearest_C_Å": [1.807, 1.818, 1.829, 1.84, 1.852], "mean_distance_from_C_to_its_4_nearest_C_Å": [1.643, 1.654, 1.666, 1.677, 1.689]}, "charge_-1": {"change_in_formation_energy_meV": [-356, -159, 0, 63, 65], "mean_distance_from_P_to_its_4_nearest_C_Å": [1.781, 1.789, 1.798, 1.807, 1.815], "mean_distance_from_C_to_its_3_nearest_C_Å": [1.579, 1.587, 1.595, 1.603, 1.61]}, "(+1/-1)_above_the_valence_band_eV": [3.1, 3.04, 2.967, 2.822, 2.639], "notes": ["At -2%, (+1/-1) lies in the conduction band, so the charge -1 isn't stable in the gap there, though the supercell holds it."]}, "uniaxial_stress_along_[1 0 0]_unless_another_is_named": {"strain_%": [-1.0, 0.0, 1.0], "stress_GPa": [-5.12, 0.0, 4.87], "volume_change_per_unit_strain": 0.71, "band_gap_eV": [3.04, 3.146, 3.068], "rise_of_the_valence_top_beyond_its_mean_slope_meV": [55, 0, 50], "charge_+1": {"direction": ["[1 1 0]", null, "[0 1 0]"], "change_in_formation_energy_meV": [-77, 0, 159], "the_same_at_the_conduction_band_meV": [-183, 0, 81], "mean_distance_from_P_to_its_4_nearest_C_Å": [1.824, 1.829, 1.833], "mean_distance_from_C_to_its_4_nearest_C_Å": [1.66, 1.666, 1.67]}, "charge_-1": {"direction": ["[1 0 0]", null, "[1 1 0]"], "change_in_formation_energy_meV": [-234, 0, -75], "mean_distance_from_P_to_its_4_nearest_C_Å": [1.794, 1.798, 1.8], "mean_distance_from_C_to_its_3_nearest_C_Å": [1.589, 1.595, 1.596]}, "(+1/-1)_above_the_valence_band_eV": [2.888, 2.967, 2.849]}}, "run_times": ["HSE06 relaxation and search for lower states of the perfect supercell, in the DFT code (160 atoms): 23 s on one H100.", "HSE06 relaxation and search for lower states, in the DFT code, 2 runs (160 atoms): 20 to 32 s each on one H100.", "HSE06 relaxations and searches for lower states under strain of the perfect supercell, in the DFT code, 5 runs (160 atoms): 32 to 58 s each on one H200.", "HSE06 relaxations and searches for lower states under strain, in the DFT code, 2 runs (160 atoms): 127 to 154 s each on one H100.", "DD-r²SCAN relaxation and search for lower states of the perfect supercell, in the DFT code (160 atoms): 25 s on one H200.", "DD-r²SCAN relaxation and search for lower states, in the DFT code, 2 runs (160 atoms): 26 to 27 s each on one H100.", "r²SCAN relaxation and search for lower states of the perfect supercell, in the DFT code (160 atoms): 68 s on 8 vCPUs (AMD EPYC).", "r²SCAN relaxation and search for lower states, in the DFT code, 2 runs (160 atoms): 56 to 58 s each on 8 vCPUs (AMD EPYC)."]}